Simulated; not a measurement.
{"material": "amorphous Ge₃₃As₆Te₆₁", "family": "chalcogenide glasses", "design": {"Ge": 33, "As": 6, "Sb": 0, "Si": 0, "Ga": 0, "chalcogens": {"Te": 100}}, "nominal_atomic_percent": {"Ge": 33, "As": 6, "Te": 61.0}, "method": "One small cell of this glass, which a learned potential quenched from the melt. r²SCAN-D3 in the DFT code relaxed the atoms without spin, in a cell whose volume the potential had set, and HSE06 was run on the result. A gap lies between a cell's highest filled and lowest empty levels at Γ. The gap without tail states leaves about four orbitals per hundred atoms out of each band. The formation energy is from the elements' crystals, with no correction. The quench is many orders of magnitude faster than any real melt's, and the glass has no hydrogen or pores, so a deposited film may be denser or lighter. This composition may crystallise or unmix when it is really melted. In tests r²SCAN-D3 lowered the potential's resting cells by 20 to 75 meV/atom, so the potential's structures are approximate.", "check_against_measurements": "None of these values has been checked against measurements.", "atoms_in_the_cell": {"As": 4, "Ge": 26, "Te": 48}, "shows_crystalline_order": false, "formation_energy_ev_per_atom": 0.045, "r2scan_gap_ev": 0.591, "r2scan_gap_without_tail_states_ev": 1.038, "hse06_gap_ev": 0.901, "hse06_gap_without_tail_states_ev": 1.375, "relaxation": {"converged": true, "steps": 14, "energy_change_ev": -2.738, "largest_force_left_ev_per_angstrom": 0.032}, "structure_from_the_learned_potential": {"cubic_cell_side_angstrom": 13.75, "positions_angstrom": {"As": [[12.186, 0.39, 7.703], [12.545, 13.44, 11.246], [10.875, 0.925, 9.814], [3.73, 2.497, 12.961]], "Ge": [[6.13, 7.936, 7.001], [12.908, 6.391, 5.43], [8.338, 13.1, 7.24], [2.687, 8.335, 5.162], [9.157, 6.361, 10.578], [9.036, 9.166, 13.135], [5.14, 3.644, 11.227], [0.094, 0.424, 1.762], [6.826, 11.799, 5.68], [13.135, 9.955, 3.836], [7.539, 0.677, 12.726], [12.315, 7.938, 0.864], [10.637, 2.982, 13.376], [3.018, 6.696, 12.586], [2.46, 1.952, 9.281], [3.075, 12.827, 0.734], [3.105, 4.562, 4.873], [7.219, 1.629, 4.737], [6.987, 4.638, 1.894], [6.471, 12.229, 1.724], [13.742, 8.272, 12.552], [13.699, 12.772, 9.147], [12.425, 9.261, 10.67], [8.923, 0.93, 2.697], [12.246, 3.204, 3.383], [9.118, 10.257, 9.309]], "Te": [[1.449, 2.337, 11.666], [12.129, 13.7, 3.692], [9.013, 5.63, 5.814], [11.844, 8.736, 5.745], [8.132, 6.994, 2.756], [4.432, 9.22, 8.517], [10.374, 6.692, 13.258], [5.147, 0.128, 5.32], [7.574, 3.477, 12.09], [4.364, 0.014, 12.317], [7.057, 11.541, 13.041], [10.748, 12.034, 7.059], [11.443, 4.568, 6.667], [11.68, 3.231, 10.655], [9.638, 3.584, 2.476], [13.19, 2.798, 0.783], [8.59, 1.91, 6.977], [4.68, 6.15, 10.644], [0.231, 10.212, 8.839], [4.228, 6.317, 1.204], [4.238, 11.014, 2.21], [1.466, 8.667, 2.871], [1.528, 6.493, 6.636], [12.836, 5.948, 2.843], [6.421, 1.151, 1.488], [10.994, 11.256, 11.582], [2.42, 9.229, 12.596], [6.03, 3.96, 4.375], [8.244, 9.433, 6.681], [7.57, 8.577, 10.86], [3.098, 10.556, 6.448], [2.57, 0.947, 2.513], [11.1, 7.601, 9.152], [0.591, 5.775, 12.126], [7.508, 12.463, 9.598], [6.837, 8.446, 0.856], [2.462, 13.206, 8.71], [7.235, 5.719, 8.005], [5.101, 7.508, 4.608], [2.496, 4.45, 2.224], [10.083, 0.34, 0.063], [4.938, 2.566, 8.858], [0.607, 12.172, 0.131], [0.573, 3.161, 7.908], [8.342, 11.668, 3.456], [1.599, 2.365, 5.444], [0.463, 12.152, 4.82], [11.364, 10.136, 1.893]]}}, "structure_relaxed_by_dft": {"cubic_cell_side_angstrom": 13.75, "positions_angstrom": {"As": [[12.33, 0.419, 7.648], [12.62, 13.26, 11.193], [11.012, 0.774, 9.777], [3.846, 2.363, 12.998]], "Ge": [[5.774, 7.867, 7.017], [12.671, 6.722, 5.044], [8.424, 13.185, 7.532], [2.518, 8.43, 5.037], [9.271, 6.308, 10.716], [8.973, 8.972, 13.01], [5.24, 3.27, 11.172], [0.32, 0.686, 1.587], [7.202, 12.012, 5.705], [12.995, 10.153, 3.641], [7.984, 0.656, 13.123], [12.123, 8.076, 0.673], [10.877, 3.158, 13.178], [2.935, 6.46, 12.777], [2.39, 1.871, 9.351], [3.228, 12.845, 0.941], [3.207, 4.769, 5.595], [7.193, 1.603, 4.987], [6.889, 4.795, 1.889], [6.694, 12.084, 1.694], [0.01, 8.218, 12.493], [13.721, 12.642, 9.081], [12.438, 9.257, 10.624], [8.953, 0.97, 3.203], [12.128, 3.628, 3.359], [9.006, 10.178, 9.186]], "Te": [[1.574, 2.534, 11.738], [12.262, 0.208, 3.446], [8.628, 5.024, 5.472], [11.469, 8.947, 5.389], [7.911, 7.172, 2.806], [3.779, 8.83, 8.46], [10.252, 6.483, 13.341], [5.192, 13.636, 5.389], [7.817, 2.65, 11.408], [4.536, 13.649, 12.546], [7.46, 11.78, 12.885], [10.737, 12.103, 7.08], [11.473, 4.741, 6.197], [11.781, 3.175, 10.518], [9.472, 3.639, 2.683], [13.288, 3.046, 0.721], [8.365, 2.01, 7.342], [4.989, 5.911, 11.222], [0.151, 10.079, 8.657], [4.008, 6.235, 1.547], [4.4, 10.948, 2.24], [1.473, 9.033, 2.741], [1.102, 6.754, 6.504], [12.977, 6.153, 2.468], [6.68, 1.068, 1.692], [10.974, 11.218, 11.568], [2.48, 9.058, 12.676], [5.968, 3.927, 4.409], [7.749, 9.519, 6.643], [7.537, 8.463, 10.768], [3.071, 10.56, 6.433], [2.747, 1.145, 2.449], [11.293, 7.329, 9.308], [0.548, 5.741, 11.895], [7.17, 12.182, 9.573], [6.758, 8.477, 0.665], [2.511, 13.082, 9.031], [7.155, 5.833, 7.902], [4.963, 7.619, 4.497], [2.376, 4.552, 3.075], [10.515, 0.53, 13.664], [4.825, 2.435, 8.751], [0.846, 12.306, 0.116], [0.505, 3.051, 8.004], [8.465, 11.431, 3.461], [1.783, 2.429, 5.601], [0.172, 12.304, 4.861], [11.517, 10.54, 1.478]]}}, "run_times": ["a learned potential's quench at 0.5 K/ps in LAMMPS, 4 melts to a run, 4 runs (400 atoms): 5,600 to 6,013 s each on 4 vCPUs (AMD EPYC).", "a learned potential's quench of 6 small cells in LAMMPS (78 atoms): 194 s on 4 vCPUs (AMD EPYC).", "r²SCAN-D3 relaxation, 6 runs (78 to 81 atoms): 100 to 333 s each on 16 vCPUs (AMD EPYC, Intel Xeon).", "r²SCAN-D3 single point, 6 runs (78 to 81 atoms): 9 to 23 s each on 16 vCPUs (AMD EPYC, Intel Xeon).", "HSE06 single point, 6 runs (78 to 81 atoms): 28 to 55 s each on 16 vCPUs (AMD EPYC, Intel Xeon)."]}